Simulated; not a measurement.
{"formula": "Cd2PbAs2", "space_group": "P-3m1", "property": "plasma frequency and Fermi velocity", "method": {"name": "r²SCAN+rVV10", "program": "The DFT code and BoltzTraP2 26.3.1", "known_error": "In our tests on 28 metals, its plasma frequencies missed the measured ones by 13% in the median and were mostly too high, most of all in the magnets Fe and FeSn, at 1.7 and 2.6 times the measured."}, "caution": "Some of these results are doubtful; see the notes after them.", "structure": {"cell": {"a": 4.449, "c": 7.285}, "sites": [["Cd", "2d", "1/3", "2/3", 0.3676], ["Pb", "1a", 0, 0, 0], ["As", "2d", "1/3", "2/3", 0.7568]], "relaxed_in": "r²SCAN+rVV10", "starting_structure": "a guess, made by putting other elements into another crystal's structure, and relaxing or resizing it with learned potentials"}, "values": {"plasma_frequency_eV": null, "rms_fermi_velocity_1e5_m_per_s": null, "resistivity_times_mean_free_path_1e-16_ohm_m2": null}, "ground_state": {"method": "r²SCAN+rVV10", "program": "dft", "energy_above_hull_meV_per_atom": 0, "magnetic_order": "none"}, "notes_on_the_results": {"notes": ["BoltzTraP2 interpolated the bands from 1410 irreducible k-points. The sums over the Fermi surface are at 300 K, without spin–orbit coupling. The plasma frequency is Drude's, unscreened. All electrons are taken to have one mean free path λ, which isn't calculated. Correlations that make electrons heavier are left out. The figures below failed a check, so they are only a guide, and aren't given as values.", "The plasma frequency is 0.30 eV in the ab plane and 0.09 along c, with a root mean square of 0.25. The root-mean-square velocity is 3.10 × 10⁵ m/s. On their own k-mesh, these sums have 0.006 states per eV and atom at the Fermi level.", "The resistivity times λ is 2200 × 10⁻¹⁶ Ω m² in the ab plane and 11000 along c, with a harmonic mean of 2900. A product of over 999 isn't given as a value, since it is only rough, and the k-mesh's noise can make it far too low.", "With under 0.02 states per eV and atom at the Fermi level the sums are unsure, since the k-meshes may miss or misjudge such small pockets of carriers. The valence and conduction bands overlap by next to nothing, if at all, so the number of carriers depends strongly on the temperature.", "A plasma frequency under 0.2 eV may be mostly the k-mesh's noise.", "The remaining notes are on the crystal's structure and ground state.", "The ground state's bands, in r²SCAN+rVV10, touch or overlap only slightly, and that functional can close a real gap."]}, "run_times": {"this_property": ["r²SCAN+rVV10 single point with band energies (5 atoms, 450 k-points, bands at 82 k-points): 17 s on 4 vCPUs (Intel Xeon).", "r²SCAN+rVV10 single point with band energies, 6 runs (5 atoms, 450 k-points): from 4 s (bands at 211 k-points) to 24 s (bands at 1,410 k-points) on 16 vCPUs, summing to 68 s.", "BoltzTraP2, band interpolation and Boltzmann transport, 4 runs (5 atoms, 2 bands): from 4 s (523 irreducible k-points) to 12 s (1,410 irreducible k-points) on 4 vCPUs (AMD EPYC), summing to 26 s.", "Together these used 21 vCPU-minutes."]}}